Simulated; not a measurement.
{"formula": "K3Hg2SbO6", "space_group": "C2/m", "property": "Bader charges", "method": {"name": "r²SCAN, with Bader's analysis of the density", "program": "our DFT code", "known_error": "In our tests on over 100 crystals, our DFT code's and VASP's mean charges of an element differed by 0.01 e in the median, and by about 0.3 e at most, in perchlorates, where our DFT code's match a calculation with all the electrons."}, "notes": ["Sites are numbered by element in the order of the structure's list, and are given only where an element's atoms differ by 0.05 e or more.", "A Bader charge is not an oxidation state: in a salt it's usually smaller, and in an alloy it also counts how the atoms share the space.", "Our own script averages the atoms' charges, and gives any maximum of the density on a bond between two like atoms of a non-metal or metalloid to those atoms.", "The values leave out spin–orbit coupling.", "The remaining notes are on the crystal's structure and ground state.", "The gap in r²SCAN is typically 20 to 30% too narrow, by our tests."], "structure": {"cell": {"a": 5.783, "b": 11.065, "c": 6.105, "beta": 102.52}, "sites": [["K", "2a", 0, 0, 0], ["K", "4g", 0, 0.3218, 0], ["Hg", "4h", 0, 0.1497, 0.5], ["Sb", "2d", 0, 0.5, 0.5], ["O", "4i", 0.3252, 0, 0.7378], ["O", "8j", 0.2248, 0.3665, 0.6691]], "relaxed_in": "r²SCAN", "starting_structure": "a guess, made by putting other elements into a known structure and scaling its cell"}, "values": {"mean_charges_e": {"K": 0.84, "Hg": 0.93, "Sb": 2.93, "O": -1.22}, "charges_of_unlike_sites_e": {"O1": -1.28, "O2": -1.18}, "mean_basin_volumes_Å3": {"K": 18.3, "Hg": 20.6, "Sb": 9.6, "O": 14.2}}, "ground_state": {"method": "r²SCAN", "program": "our DFT code", "energy_above_hull_meV_per_atom": 11, "magnetic_order": "none"}, "run_times": {"this_property": ["Our DFT code, r²SCAN single point with Bader charges (12 atoms, 200 k-points): 39 s on 4 vCPUs (Intel Xeon)."]}}